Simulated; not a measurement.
{"property": "cleavage", "host": "Si3N4", "host_structure": "β-Si3N4-type", "plane": "(1 0 -1 0)", "series": ["The cleavage of β-Si3N4-type Si3N4", "The cleavage of β-Si3N4-type crystals on (1 0 -1 0)"], "definition": "The work of separation is the energy to part the crystal at a cut, per unit area, and so is the sum of the two new faces' energies. The rigid one moves the two sides apart with no atom relaxed, and the traction is its slope with the opening. The cut is the one with the lowest relaxed work that was found in the plane's own cell, and the lowest work also counts any wider cell that was searched. Griffith's toughness is the stress intensity at which a sharp mode-I crack on this plane releases the lowest work, by anisotropic elasticity in plane strain. It is given as a range over the directions of the crack's front. It leaves out lattice trapping and plastic flow, so a ductile metal's real toughness is far higher. The z axis is the plane's normal, so a slab's upper face is (1 0 -1 0).", "method": "r²SCAN in VASP 6.6.1 (a patched build), on 42 atoms that are 19.8 Å thick, in a cell of 2.90 × 7.60 Å, with about 12.5 Å of vacuum once they're apart. The learned potential PET-MAD ranked 21 cuts of the plane's own cell, and searched the lowest for other forms, in 162 relaxations from shakes and bursts of heat. It searched 3 doubled cells likewise, for reconstructions and stepped cuts, in 963 more. r²SCAN then relaxed the starts that are listed, and every value and structure here is DFT's. No atom was added or removed, and a reconstruction of a longer period would be missed. Forms in which N or O pairs as in a molecule were left out, where there was any other. Proposed forms in which a layer peels off were left out, since in a metastable crystal they begin another phase. So were clean faces on which the search's heat or hard shakes had put an atom on another element's site, or sunk one metal below another, which takes diffusion. The slab's middle, with 12 of its atoms, was held as in the crystal. The rest was relaxed on 10 k-points, and the energy is on 24 k-points, with Gaussian smearing of 0.07 eV and, where its faces differ, a dipole correction. A relaxation had that only if the slab has a gap and its two vacuum levels differ by over 1 eV. The closed cell has the same points in the plane, and its cut was opened by lengthening its third vector. All values are from plane waves to 600 eV and the PAW datasets Si and N_GW_new. Stresses were corrected for the basis's Pulay stress. Moments, parallel on each face, were tried on the atoms that lose bonds, in the rigid cut and in any low slab with a gap under 0.6 eV. A magnetic state is given if it's over 4 meV lower, so where moments are just setting in, a traction can be too high by a few per cent of the peak. PBEsol and r²SCAN+rVV10 repeated the key energies, and the traction at r²SCAN's peak, as single points on its structures, strained to their own lattices, but for r²SCAN+rVV10, which is on r²SCAN's. HSE06 repeated the relaxed work on the unstrained structures and 10 k-points, with r²SCAN's change to the finer mesh added. The other functionals had the starting moments of r²SCAN's magnetic states, and tried no others. Bader's charges are from critic2. Neighbours are listed out to 2.11 Å, or to 1.22 times the nearest one's distance if that is more, and gaps are those on the k-mesh. There is no spin–orbit coupling, zero-point motion or temperature.", "known_errors": "On the cases calculated so far, the main method missed its check against published measurements, most of them taken from abstracts or at second hand: Griffith's toughness was off by 31% (0.18 MPa√m) at the median of 37 measured planes of brittle crystals, and too low in 25, and the order was right in 92% of the pairs whose measurements differ by over 30%. The plane of lowest toughness was one that is seen to cleave most readily in 36 of 47 crystals. In a sample of planes, a finer k-mesh or a thicker slab moved the work by under 1%, but by 3% where a face reconstructs deeply. Single points in a second code, our DFT code, on the same structures gave most works within 2%, and all within about 4%. With dispersion a slab still attracts its images: twice the vacuum raised such functionals' works by up to 0.013 J/m², which is 3% of a layered crystal's. A harder search of the wider cells was then added wherever a wider form competes, except in metallic elements, but such a plane may have a still lower one. The traction is that of the cut of the lowest rigid work, and on the learned potential another cut's peak is over 10% lower in 4% of planes.", "doubts": ["Some of these results are doubtful; see the notes after them."], "rigid_work_of_separation_J_per_m2": {"r2SCAN": 6.88, "PBEsol": 6.62, "r2SCAN+rVV10": 7.29}, "relaxed_work_of_separation_J_per_m2": {"r2SCAN": 4.9, "PBEsol": 4.58, "r2SCAN+rVV10": 5.27, "HSE06": 4.79}, "agreement_on_the_lowest_work": "The methods span 0.69 J/m², or 14% of their mean size.", "peak_traction_GPa": {"r2SCAN": 56.5, "PBEsol": 53.8, "r2SCAN+rVV10": 57.5}, "agreement_on_the_traction": "The methods span 3.7 GPa, or 7% of their mean size.", "opening_at_the_peak_r2SCAN_ang": 0.45, "Griffith_toughness_r2SCAN_MPa_sqrt_m": [1.31, 1.34], "stiffness_along_the_normal_r2SCAN_GPa": 441, "cut": {"bonds_broken_in_the_cell": "2 Si–N of 1.73 Å", "outermost_atoms": "1 Si on both faces", "gap_between_its_atomic_planes_ang": 1.24, "bonds_broken_per_nm2": 9.1, "rigid_work_per_broken_bond_r2SCAN_eV": 4.74}, "perfect_crystal_r2SCAN": {"space_group": "P6_3/m (176)", "conventional_cell_to_which_the_indices_refer": {"a_ang": 7.603, "c_ang": 2.904, "gamma": 120.0}, "gap_eV": 4.99, "atoms": [{"element": "Si", "neighbours_ang": "4 N at 1.733", "bader_charge_e": 3.11}, {"element": "N", "neighbours_ang": "3 Si at 1.729", "bader_charge_e": -2.33}, {"element": "N", "neighbours_ang": "3 Si at 1.735", "bader_charge_e": -2.33}]}, "rigid_opening_r2SCAN": {"columns": ["opening_ang", "energy_J_per_m2", "traction_GPa", "gap_eV", "largest_moment_muB"], "rows": ["0 | 0.0 | 0.01 | 4.98 | –", "0.15 | 0.32 | 37.7 | 4.82 | –", "0.3 | 1.017 | 52.8 | 4.44 | –", "0.45 | 1.846 | 56.5 | 3.68 | –", "0.6 | 2.683 | 54.5 | 2.83 | –", "0.8 | 3.714 | 48.3 | 1.76 | –", "1.05 | 4.806 | 39.1 | 0.69 | –", "1.4 | 5.905 | 18.3 | 0.0 | 0.25", "1.9 | 6.487 | 7.1 | 0.0 | 0.38", "2.6 | 6.746 | 1.89 | 0.0 | 0.43", "3.6 | 6.843 | 0.46 | 0.0 | 0.44", "apart | 6.88 | – | 0.0 | 0.45"]}, "starts_on_the_coarser_mesh_r2SCAN": [{"start": "the rigid cut", "work_J_per_m2": 5.39}, {"start": "the rigid cut", "cut": {"bonds_broken_in_the_cell": "2 Si–N of 1.73 Å", "outermost_atoms": "1 N on both faces", "gap_between_its_atomic_planes_ang": 0.41}, "work_J_per_m2": 5.7}, {"start": "the rigid cut", "cut": {"bonds_broken_in_the_cell": "3 Si–N of 1.73 Å", "outermost_atoms": "1 Si on both faces", "gap_between_its_atomic_planes_ang": 0.36}, "work_J_per_m2": 5.58}, {"start": "the potential's lowest", "work_J_per_m2": 5.39}, {"start": "the potential's lowest", "cut": {"bonds_broken_in_the_cell": "2 Si–N of 1.73 Å", "outermost_atoms": "1 N on both faces", "gap_between_its_atomic_planes_ang": 0.41}, "work_J_per_m2": 5.5}, {"start": "a thinner slab's lowest form", "work_J_per_m2": 4.9, "ended": "as the one given"}, {"start": "a trial of moments", "cut": {"bonds_broken_in_the_cell": "3 Si–N of 1.73 Å", "outermost_atoms": "1 Si on both faces", "gap_between_its_atomic_planes_ang": 0.36}, "work_J_per_m2": 5.23}, {"start": "a shake of the best", "work_J_per_m2": 4.9}], "relaxed_slab_r2SCAN": {"slab_gap_eV": 3.38, "ionisation_energy_of_the_highest_filled_level_which_may_be_a_surface_state_eV": 5.34, "outermost_atoms_of_either_face": [{"element": "N", "depth_ang": 0.0, "moved_outwards_ang": 0.21, "moved_sideways_ang": 1.09, "neighbours_ang": "2 Si at 1.691, 1 Si at 1.799", "bader_charge_e": -2.31}, {"element": "N", "depth_ang": 0.4, "moved_outwards_ang": 0.04, "moved_sideways_ang": 1.08, "neighbours_ang": "1 Si at 1.677, 2 Si at 1.768", "bader_charge_e": -2.31}, {"element": "Si", "depth_ang": 0.41, "moved_outwards_ang": 0.84, "moved_sideways_ang": 1.8, "neighbours_ang": "1 N at 1.677, 2 N at 1.691, 1 N at 2.078", "bader_charge_e": 3.04}, {"element": "N", "depth_ang": 1.02, "moved_outwards_ang": -0.8, "moved_sideways_ang": 1.08, "neighbours_ang": "1 Si at 1.577, 1 Si at 1.610", "bader_charge_e": -2.24}, {"element": "Si", "depth_ang": 1.04, "moved_outwards_ang": -0.16, "moved_sideways_ang": 0.53, "neighbours_ang": "1 N at 1.610, 3 N at 1.770", "bader_charge_e": 3.11}], "structure": {"cell_ang": [[2.904, 0.0, 0.0], [0.0, 7.603, 0.0], [0.0, 0.0, 31.0]], "atoms_ang": ["Si 0.726 5.284 7.837", "N -2.178 -1.092 6.522", "N -2.178 3.735 7.545", "N -0.726 1.351 6.919", "Si -2.178 2.125 7.566", "Si -0.726 -0.326 6.929", "N -0.726 -1.540 8.615", "N -2.178 1.413 9.190", "Si -0.726 1.399 10.106", "Si -0.726 -1.585 10.415", "N -2.178 -2.429 10.859", "N -0.726 -4.812 11.134", "N -0.726 -0.014 11.108", "Si -2.178 -4.008 11.601", "Si -0.726 0.206 12.830", "N -2.178 -3.802 13.314", "N -2.178 1.018 13.333", "N -0.726 -1.375 13.539", "Si -2.178 -2.211 13.990", "Si -2.178 -5.183 14.353", "N -0.726 -5.211 15.303", "N -2.178 -2.393 15.714", "Si -0.726 -2.420 16.664", "Si -0.726 -5.393 17.027", "N -2.178 -6.229 17.478", "N -0.726 -8.621 17.683", "N -0.726 -3.802 17.703", "Si -2.178 -7.809 18.187", "Si -0.726 -3.596 19.416", "N -2.178 -7.590 19.909", "N -2.178 -2.791 19.883", "N -0.726 -5.174 20.158", "Si -2.178 -6.018 20.602", "Si -2.178 -9.002 20.911", "N -0.726 -9.016 21.827", "N -2.178 -6.063 22.402", "Si 0.726 -7.278 24.088", "Si -0.726 -9.728 23.451", "N -2.178 -8.954 24.098", "N -0.726 -11.338 23.472", "N -0.726 -6.512 24.495", "Si -0.726 -12.888 23.179"]}}, "notes_on_the_results": {"doubts": ["From either of two starts, a single point for PBEsol's value kept under half the moments of the state that it repeats, so it may be another magnetic state's."]}, "run_times": ["r²SCAN relaxation of the crystal, in VASP (14 atoms): 213 s on 32 vCPUs (AMD EPYC).", "a search of cuts and their faces on the learned potential PET-MAD (42 atoms): 616 s on 16 vCPUs (AMD EPYC).", "r²SCAN relaxation of a slab, in VASP, 7 runs (42 atoms): 694 to 5,564 s each on 32 vCPUs (AMD EPYC, Intel Xeon).", "r²SCAN relaxation of a slab, from a shake, in VASP (42 atoms): 740 s on 32 vCPUs (AMD EPYC).", "r²SCAN single point of a slab, in VASP, 6 runs (42 atoms): 135 to 916 s each on 32 vCPUs (AMD EPYC, Intel Xeon).", "r²SCAN single point of the closed cell, in VASP, 2 runs (42 atoms): 75 to 95 s each on 32 vCPUs (AMD EPYC).", "r²SCAN single point of a partly opened cut, in VASP, 10 runs (42 atoms): 115 to 678 s each on 32 vCPUs (AMD EPYC, Intel Xeon).", "PBEsol relaxation of the crystal, in VASP (14 atoms): 52 s on 32 vCPUs (AMD EPYC).", "PBEsol single point of the closed cell, in VASP (42 atoms): 88 s on 32 vCPUs (AMD EPYC).", "PBEsol single point of a slab, in VASP, 3 runs (42 atoms): 142 to 816 s each on 32 vCPUs (AMD EPYC, Intel Xeon).", "PBEsol single point of a partly opened cut, in VASP (42 atoms): 65 s on 32 vCPUs (AMD EPYC).", "r²SCAN+rVV10 single point of the closed cell, in VASP (42 atoms): 113 s on 32 vCPUs (Intel Xeon).", "r²SCAN+rVV10 single point of a slab, in VASP, 3 runs (42 atoms): 165 to 947 s each on 32 vCPUs (AMD EPYC, Intel Xeon).", "r²SCAN+rVV10 single point of a partly opened cut, in VASP (42 atoms): 226 s on 32 vCPUs (AMD EPYC).", "HSE06 single point of the closed cell, in VASP (42 atoms): 1,244 s on 32 vCPUs (Intel Xeon).", "HSE06 single point of a slab, in VASP (42 atoms): 2,204 s on 32 vCPUs (AMD EPYC).", "a search of faces in a wider cell on the learned potential PET-MAD, 3 runs (84 atoms): 2,410 to 3,056 s each on 16 vCPUs (AMD EPYC).", "r²SCAN phonons and stiffness of the unstrained crystal, in VASP (28 atoms): 1,110 s on 32 vCPUs (AMD EPYC)."]}